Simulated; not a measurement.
{"material": "P6₃/mmc BN(0001) on P6₃mc CdSe(0001)A", "family": "junctions of semiconductors and insulators", "design": {"substrate": "CdSe", "film": "BN", "fit": 1}, "method": "One abrupt interface between two stoichiometric slabs in vacuum, at 0 K, with the film strained to the substrate. Indices are on the axes of each space group's standard setting. Each crystal was relaxed beforehand in r²SCAN+rVV10 in VASP. The learned potential PET-MAD ranked its faces and endings, and with D3 chose the arrangement, and but for magnetic metals and some other magnets set the film's thinning and inner displacements and each slab's far face, which DFT holds as they are. r²SCAN+rVV10 in our DFT code (PAW, 480 eV, dipole correction) relaxed up to 6 Å on each side of the interface, and the same atoms of each slab alone, for up to three pairs of endings. The values are those of the pair with the highest work of separation less the cost of its two cuts, which is the potential's less what the bare slabs gain in DFT. Band edges are those of the unstrained bulk crystals in HSE06, plus any spin–orbit shift from r²SCAN in VASP, lined up by the atoms' potentials in each slab's middle, and followed to the interface along any field there.", "check_against_measurements": {"summary": "The valence offsets were compared with published measurements on 103 pairs, whatever face was measured, and the conduction offsets on 40, many of them derived from measured gaps. They were 0.91 and 0.93 eV off (root mean square). Half of the valence offsets were within 0.38 eV, but 19 missed by over 1 eV, and the worst by 3.9 eV. Sorted afterwards, those with a face that is said to be made neutral by a partly filled plane, or with a warning of a field, did no better than predicting no change, and those with a gap of over 6 eV were about 1.2 eV off. The work and the dipole are unchecked. About a fifth of the library was added after this comparison: most of its magnets, ordered alloys and semimetals, every crystal of over 24 atoms, and those with Pr, Nd or a noble gas.", "properties": {"valence offset": {"bar": "missed, with a mean error in a change of 0.92 eV, against a bar of 0.35 and 1.76 for predicting no change", "least_change_taken_as_resolved": "0.95 eV"}, "conduction offset": {"bar": "missed, with a mean error in a change of 0.70 eV, against a bar of 0.35 and 1.42 for predicting no change", "least_change_taken_as_resolved": "0.95 eV"}}}, "warnings": ["Nothing tests how far the two crystals would react in time, or whether this interface could be grown. Other faces, endings or oxygen contents can give very different values."], "caution": "Some of these results are doubtful; see the notes after them.", "substrate": {"formula": "CdSe", "space_group": "P6_3mc", "lattice_lengths_A": [4.328, 4.328, 7.049], "face": "(0001)A", "cells_in_the_ending": 4, "outer_planes_before_relaxing": "Cd₃, Se₄ at 0.9 Å", "on_the_relaxed_bare_face": "each element's outermost atom lies at a depth of 0.0 Å for Se and 0.0 Å for Cd", "hse06_gap_eV": 1.46, "r2scan_rvv10_gap_without_spin_orbit_coupling_eV": 1.08, "spin_orbit_coupling_included": true, "bare_ionisation_energy_eV": 5.75, "bare_electron_affinity_eV": 4.29}, "film": {"formula": "BN", "space_group": "P6_3/mmc", "lattice_lengths_A": [2.502, 2.502, 6.471], "face": "(0001)", "cells_in_the_ending": 1, "outer_planes_before_relaxing": "BN, BN at 3.2 Å", "on_the_relaxed_bare_face": "each element's outermost atom lies at a depth of 0.0 Å for B and 0.0 Å for N", "note": "The lattice lengths are the unstrained crystal's, and the bare levels the strained film's.", "hse06_gap_eV": 5.52, "r2scan_rvv10_gap_without_spin_orbit_coupling_eV": 4.72, "spin_orbit_coupling_included": false, "bare_ionisation_energy_eV": 6.59, "bare_electron_affinity_eV": 1.08}, "fit": "12 cells of BN(0001) on 4 of CdSe(0001)A, with [01-10] along [11-20], in 64.9 Å² and 200 atoms; the film is strained by −0.1% and −0.1% in the plane and +0.4% along its normal", "values": {"valence_offset_eV": -1.48, "conduction_offset_eV": 2.58, "work_of_separation_J_per_m2": 0.35, "shortest_distance_across_A": 3.21, "interface_dipole_eV": -0.63, "alignment": "straddling (type I), with the lower conduction edge in CdSe and the higher valence edge in CdSe"}, "standard_errors": {}, "definitions": {"valence_offset_eV": "The film's valence edge less the substrate's.", "conduction_offset_eV": "The film's conduction edge less the substrate's.", "work_of_separation_J_per_m2": "The energy to part the interface into two relaxed slabs, with the film still strained.", "shortest_distance_across_A": "The shortest distance between an atom of the substrate and one of the film.", "interface_dipole_eV": "How far joining raises the film's levels against the substrate's, from where a common vacuum level puts them."}, "search": ["the learned potential PET-MAD, with D3's dispersion, relaxed 32 placings of 2 pairs of endings, and has a work of separation of 0.35 J/m² for this one", "CdSe(0001)A is made neutral by a partly filled outer plane, and ends, before relaxing and in 4 cells of its face, in Cd₃, Se₄ at 0.9 Å", "BN ends, before relaxing and in one cell of its face, in BN, BN at 3.2 Å"], "other_endings": ["in the same DFT with CdSe ending in Se, Cd₄ at 2.7 Å, which ranks 0.49 J/m² behind: valence offset −0.54 eV, conduction offset +3.52 eV, dipole −0.15 eV and work of separation 0.15 J/m², with a bare ionisation energy of 6.20 eV for CdSe and N–Se nearest across (its joined cell's furthest atom, of Se, moved 2.69 Å; less sure, for a field in a slab, a rearranged joined cell and a rearranged bare slab)"], "bonding": "shortest distance across 3.21 Å (N–Cd, the film's atom first); contacts within 1.17 times their covalent radii and 0.7 Å of both atoms' shortest: none", "structure": {"cell_A": [[8.657, 0.0, 0.0], [-4.328, 7.497, 0.0], [0.0, 0.0, 56.0]], "symbols": "Cd Se Se Se Se Cd Cd Cd Cd Se Se Se Se Cd Cd Cd Cd Se Se Se Se Cd Cd Cd Cd Se Se Se Se Cd Cd Cd Cd Se Se Se Se Cd Cd Cd Cd Se Se Se Se Cd Cd Cd Cd Se Se Se Se Cd Cd Cd B N B N B N B N B N B N B N B N B N B N B N B N B N B N B N B N B N B N B N B N B N B N B N B N B N B N B N B N B N B N B N B N B N B N B N B N B N B N B N B N B N B N B N B N B N B N B N B N B N B N B N B N B N B N B N B N B N B N B N B N B N B N B N B N B N B N B N B N B N B N B N B N", "substrate_atoms": 56, "positions_from_the_learned_potential_A": [[6.49, 3.73, 6.91], [6.5, 1.34, 7.93], [4.42, 4.94, 7.94], [2.17, 1.25, 7.7], [-0.09, 4.95, 7.92], [2.17, 6.24, 8.6], [4.15, 2.38, 8.9], [-2.16, 6.46, 8.9], [0.19, 2.4, 8.9], [2.16, 6.25, 11.32], [4.32, 2.49, 11.52], [-2.16, 6.26, 11.52], [0.01, 2.49, 11.52], [6.49, 1.25, 12.33], [4.33, 5.0, 12.33], [2.16, 1.25, 12.33], [0.0, 5.0, 12.33], [6.49, 1.25, 14.98], [4.33, 5.0, 14.98], [2.16, 1.25, 14.98], [0.0, 5.0, 14.98], [2.16, 6.25, 15.85], [4.33, 2.5, 15.85], [-2.16, 6.25, 15.85], [0.0, 2.5, 15.85], [2.16, 6.25, 18.51], [4.33, 2.5, 18.51], [-2.16, 6.25, 18.51], [0.0, 2.5, 18.51], [6.49, 1.25, 19.38], [4.33, 5.0, 19.38], [2.16, 1.25, 19.38], [0.0, 5.0, 19.38], [6.49, 1.25, 22.03], [4.33, 5.0, 22.03], [2.16, 1.25, 22.03], [0.0, 5.0, 22.03], [2.16, 6.25, 22.9], [4.33, 2.5, 22.9], [-2.16, 6.25, 22.9], [0.0, 2.5, 22.9], [2.16, 6.24, 25.5], [4.35, 2.5, 25.58], [-2.17, 6.22, 25.58], [-0.02, 2.5, 25.58], [6.49, 1.18, 26.46], [4.28, 5.02, 26.46], [2.16, 1.24, 26.39], [0.05, 5.02, 26.46], [6.49, 0.99, 29.1], [4.11, 5.12, 29.1], [2.16, 1.25, 29.07], [0.21, 5.12, 29.1], [4.49, 2.59, 29.1], [-2.17, 6.06, 29.1], [-0.16, 2.58, 29.09], [2.16, 1.22, 49.09], [1.44, 2.47, 49.09], [1.43, 2.45, 45.77], [2.15, 1.21, 45.77], [2.15, 1.22, 42.4], [1.43, 2.47, 42.4], [1.43, 2.47, 39.15], [2.15, 1.22, 39.15], [2.15, 1.22, 35.8], [1.43, 2.47, 35.8], [1.43, 2.46, 32.45], [2.15, 1.22, 32.48], [-0.0, 4.97, 49.09], [-0.73, 6.22, 49.09], [-0.74, 6.2, 45.77], [-0.01, 4.95, 45.77], [-0.01, 4.97, 42.4], [-0.73, 6.22, 42.4], [-0.73, 6.22, 39.15], [-0.01, 4.97, 39.15], [-0.01, 4.97, 35.8], [-0.73, 6.22, 35.8], [-0.73, 6.21, 32.46], [-0.01, 4.96, 32.5], [-0.0, 2.47, 49.09], [-0.73, 3.72, 49.09], [-0.74, 3.7, 45.77], [-0.01, 2.46, 45.77], [-0.01, 2.47, 42.4], [-0.73, 3.72, 42.4], [-0.73, 3.72, 39.15], [-0.01, 2.47, 39.15], [-0.01, 2.47, 35.8], [-0.74, 3.72, 35.8], [-0.74, 3.72, 32.46], [-0.01, 2.46, 32.42], [4.32, 7.47, 49.09], [7.93, 1.22, 49.09], [7.92, 1.21, 45.77], [4.31, 7.45, 45.77], [4.32, 7.47, 42.4], [7.92, 1.22, 42.4], [7.92, 1.22, 39.15], [4.32, 7.47, 39.15], [4.32, 7.47, 35.8], [7.92, 1.22, 35.8], [7.92, 1.21, 32.46], [4.32, 7.46, 32.45], [-2.17, 6.22, 49.09], [-2.89, 7.47, 49.09], [-2.9, 7.45, 45.77], [-2.18, 6.2, 45.77], [-2.18, 6.22, 42.4], [-2.9, 7.47, 42.4], [-2.9, 7.47, 39.15], [-2.18, 6.22, 39.15], [-2.18, 6.22, 35.8], [-2.9, 7.47, 35.8], [-2.9, 7.47, 32.45], [-2.18, 6.21, 32.41], [6.49, 3.72, 49.09], [5.77, 4.97, 49.09], [5.76, 4.95, 45.77], [6.48, 3.7, 45.77], [6.48, 3.72, 42.4], [5.76, 4.97, 42.4], [5.76, 4.97, 39.15], [6.48, 3.72, 39.15], [6.48, 3.72, 35.8], [5.76, 4.97, 35.8], [5.75, 4.96, 32.46], [6.48, 3.71, 32.45], [6.49, 1.22, 49.09], [5.77, 2.47, 49.09], [5.76, 2.45, 45.77], [6.48, 1.21, 45.77], [6.48, 1.22, 42.4], [5.76, 2.47, 42.4], [5.76, 2.47, 39.15], [6.48, 1.22, 39.15], [6.48, 1.22, 35.8], [5.76, 2.47, 35.8], [5.76, 2.46, 32.46], [6.48, 1.21, 32.5], [4.32, 4.97, 49.09], [3.6, 6.22, 49.09], [3.59, 6.2, 45.77], [4.31, 4.95, 45.77], [4.32, 4.97, 42.4], [3.59, 6.22, 42.4], [3.59, 6.22, 39.15], [4.32, 4.97, 39.15], [4.31, 4.97, 35.8], [3.59, 6.22, 35.8], [3.59, 6.21, 32.47], [4.32, 4.96, 32.5], [4.32, 2.47, 49.09], [3.6, 3.72, 49.09], [3.59, 3.7, 45.77], [4.31, 2.46, 45.77], [4.32, 2.47, 42.4], [3.59, 3.72, 42.4], [3.59, 3.72, 39.15], [4.32, 2.47, 39.15], [4.32, 2.47, 35.8], [3.59, 3.72, 35.8], [3.59, 3.72, 32.46], [4.32, 2.46, 32.42], [-0.0, 7.47, 49.09], [3.6, 1.22, 49.09], [3.59, 1.21, 45.77], [-0.01, 7.45, 45.77], [-0.01, 7.47, 42.4], [3.59, 1.22, 42.4], [3.59, 1.22, 39.15], [-0.01, 7.47, 39.15], [-0.01, 7.47, 35.8], [3.59, 1.22, 35.8], [3.59, 1.21, 32.45], [-0.01, 7.46, 32.45], [2.16, 6.22, 49.09], [1.44, 7.47, 49.09], [1.43, 7.45, 45.77], [2.15, 6.2, 45.77], [2.15, 6.22, 42.4], [1.43, 7.47, 42.4], [1.43, 7.47, 39.15], [2.15, 6.22, 39.15], [2.15, 6.22, 35.8], [1.43, 7.47, 35.8], [1.43, 7.46, 32.47], [2.15, 6.21, 32.46], [2.16, 3.72, 49.09], [1.44, 4.97, 49.09], [1.43, 4.95, 45.77], [2.15, 3.7, 45.77], [2.15, 3.72, 42.4], [1.43, 4.97, 42.4], [1.43, 4.97, 39.15], [2.15, 3.72, 39.15], [2.15, 3.72, 35.8], [1.43, 4.97, 35.8], [1.43, 4.96, 32.46], [2.15, 3.71, 32.45]], "relaxed_positions_A": [[6.49, 3.73, 6.91], [6.5, 1.34, 7.93], [4.42, 4.94, 7.94], [2.17, 1.25, 7.7], [-0.09, 4.95, 7.92], [2.17, 6.24, 8.6], [4.15, 2.38, 8.9], [-2.16, 6.46, 8.9], [0.19, 2.4, 8.9], [2.16, 6.25, 11.32], [4.32, 2.49, 11.52], [-2.16, 6.26, 11.52], [0.01, 2.49, 11.52], [6.49, 1.25, 12.33], [4.33, 5.0, 12.33], [2.16, 1.25, 12.33], [0.0, 5.0, 12.33], [6.49, 1.25, 14.98], [4.33, 5.0, 14.98], [2.16, 1.25, 14.98], [0.0, 5.0, 14.98], [2.16, 6.25, 15.85], [4.33, 2.5, 15.85], [-2.16, 6.25, 15.85], [0.0, 2.5, 15.85], [2.16, 6.25, 18.51], [4.33, 2.5, 18.51], [-2.16, 6.25, 18.51], [0.0, 2.5, 18.51], [6.49, 1.25, 19.38], [4.33, 5.0, 19.38], [2.16, 1.25, 19.38], [0.0, 5.0, 19.38], [6.49, 1.25, 22.03], [4.33, 5.0, 22.03], [2.16, 1.25, 22.03], [0.0, 5.0, 22.03], [2.16, 6.25, 22.9], [4.33, 2.5, 22.9], [-2.16, 6.25, 22.9], [0.0, 2.5, 22.9], [2.15, 6.25, 25.51], [4.34, 2.51, 25.56], [-2.17, 6.22, 25.56], [-0.02, 2.51, 25.56], [6.48, 1.21, 26.47], [4.28, 5.02, 26.48], [2.16, 1.25, 26.39], [0.03, 5.02, 26.47], [6.49, 0.99, 29.11], [4.09, 5.13, 29.11], [2.17, 1.24, 29.07], [0.22, 5.11, 29.11], [4.49, 2.59, 29.23], [-2.17, 6.05, 29.23], [-0.15, 2.57, 29.22], [2.15, 1.21, 48.95], [1.43, 2.46, 48.95], [1.42, 2.44, 45.63], [2.14, 1.19, 45.63], [2.15, 1.21, 42.26], [1.42, 2.46, 42.26], [1.42, 2.46, 39.01], [2.15, 1.21, 39.01], [2.16, 1.23, 35.76], [1.43, 2.47, 35.76], [1.43, 2.47, 32.47], [2.15, 1.22, 32.51], [-0.01, 4.96, 48.95], [-0.73, 6.21, 48.95], [-0.74, 6.19, 45.63], [-0.02, 4.94, 45.63], [-0.02, 4.96, 42.26], [-0.74, 6.21, 42.26], [-0.74, 6.21, 39.01], [-0.02, 4.96, 39.01], [-0.01, 4.97, 35.76], [-0.73, 6.22, 35.76], [-0.73, 6.22, 32.48], [-0.02, 4.97, 32.53], [-0.01, 2.46, 48.95], [-0.73, 3.71, 48.95], [-0.74, 3.69, 45.63], [-0.02, 2.44, 45.63], [-0.02, 2.46, 42.26], [-0.74, 3.71, 42.26], [-0.74, 3.71, 39.01], [-0.02, 2.46, 39.01], [-0.01, 2.48, 35.76], [-0.73, 3.73, 35.76], [-0.74, 3.72, 32.48], [-0.01, 2.47, 32.43], [4.32, 7.46, 48.95], [7.93, 1.21, 48.95], [7.92, 1.19, 45.63], [4.31, 7.44, 45.63], [4.31, 7.46, 42.26], [7.92, 1.21, 42.26], [7.92, 1.21, 39.01], [4.31, 7.46, 39.01], [4.32, 7.48, 35.76], [7.92, 1.23, 35.76], [7.92, 1.22, 32.48], [4.31, 7.47, 32.48], [-2.17, 6.21, 48.95], [-2.9, 7.46, 48.95], [-2.91, 7.44, 45.63], [-2.18, 6.19, 45.63], [-2.18, 6.21, 42.26], [-2.9, 7.46, 42.26], [-2.9, 7.46, 39.01], [-2.18, 6.21, 39.01], [-2.17, 6.23, 35.76], [-2.9, 7.47, 35.76], [-2.9, 7.47, 32.47], [-2.18, 6.22, 32.43], [6.48, 3.71, 48.95], [5.76, 4.96, 48.95], [5.75, 4.94, 45.63], [6.47, 3.69, 45.63], [6.47, 3.71, 42.26], [5.75, 4.96, 42.26], [5.75, 4.96, 39.01], [6.47, 3.71, 39.01], [6.48, 3.73, 35.76], [5.76, 4.98, 35.76], [5.75, 4.97, 32.48], [6.48, 3.72, 32.47], [6.48, 1.21, 48.95], [5.76, 2.46, 48.95], [5.75, 2.44, 45.63], [6.47, 1.19, 45.63], [6.47, 1.21, 42.26], [5.75, 2.46, 42.26], [5.75, 2.46, 39.01], [6.47, 1.21, 39.01], [6.48, 1.23, 35.76], [5.76, 2.48, 35.76], [5.76, 2.47, 32.48], [6.48, 1.22, 32.53], [4.32, 4.96, 48.95], [3.6, 6.21, 48.95], [3.59, 6.19, 45.63], [4.31, 4.94, 45.63], [4.31, 4.96, 42.26], [3.59, 6.21, 42.26], [3.59, 6.21, 39.01], [4.31, 4.96, 39.01], [4.32, 4.98, 35.76], [3.6, 6.23, 35.77], [3.59, 6.22, 32.49], [4.31, 4.97, 32.53], [4.32, 2.46, 48.95], [3.6, 3.71, 48.95], [3.59, 3.69, 45.63], [4.31, 2.44, 45.63], [4.31, 2.46, 42.26], [3.59, 3.71, 42.26], [3.59, 3.71, 39.01], [4.31, 2.46, 39.01], [4.32, 2.48, 35.76], [3.6, 3.73, 35.76], [3.59, 3.72, 32.48], [4.31, 2.47, 32.43], [-0.01, 7.46, 48.95], [3.6, 1.21, 48.95], [3.59, 1.19, 45.63], [-0.02, 7.44, 45.63], [-0.02, 7.46, 42.26], [3.59, 1.21, 42.26], [3.59, 1.21, 39.01], [-0.02, 7.46, 39.01], [-0.01, 7.48, 35.76], [3.6, 1.23, 35.76], [3.59, 1.22, 32.47], [-0.02, 7.47, 32.48], [2.15, 6.21, 48.95], [1.43, 7.46, 48.95], [1.42, 7.44, 45.63], [2.14, 6.19, 45.63], [2.15, 6.21, 42.26], [1.42, 7.46, 42.26], [1.42, 7.46, 39.01], [2.15, 6.21, 39.01], [2.15, 6.22, 35.77], [1.43, 7.47, 35.77], [1.43, 7.47, 32.49], [2.15, 6.22, 32.5], [2.15, 3.71, 48.95], [1.43, 4.96, 48.95], [1.42, 4.94, 45.63], [2.14, 3.69, 45.63], [2.15, 3.71, 42.26], [1.42, 4.96, 42.26], [1.42, 4.96, 39.01], [2.15, 3.71, 39.01], [2.15, 3.72, 35.76], [1.43, 4.97, 35.77], [1.43, 4.97, 32.49], [2.15, 3.72, 32.48]], "largest_force_eV_per_A": 0.076}, "notes_on_the_results": {"warnings": ["The slab of CdSe carries a field, by which its levels are put 0.18 eV higher at the interface than in its middle. The values are less sure for that.", "CdSe's bare levels, and so the dipole, are those of its partly filled plane, and may be far from a real surface's. So may the line-up, where the crystals hardly bond."]}, "run_times": ["structure search with the learned potential PET-MAD and D3 (200 atoms): 622 s on 16 vCPUs (Intel Xeon).", "r²SCAN+rVV10 potentials and edges of a bulk crystal in our DFT code, 2 runs (4 atoms): 3 to 6 s each on 16 vCPUs (AMD EPYC).", "HSE06 band edges of a bulk crystal in our DFT code, 2 runs (4 atoms): 4 to 26 s each on 16 vCPUs (AMD EPYC, Intel Xeon).", "r²SCAN+rVV10 relaxation of a slab in our DFT code, 5 runs (56 to 200 atoms): 40 to 653 s each on 16 vCPUs (AMD EPYC).", "r²SCAN+rVV10 single point of a slab in our DFT code, 5 runs (56 to 200 atoms): 80 to 382 s each on 16 vCPUs (AMD EPYC, Intel Xeon)."]}